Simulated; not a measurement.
{"reaction": "Rh(C2H4)(acac) + HCl → RhH(C2H4)(acac)Cl", "what": "Oxidative addition in the gas: the metal inserts into the Cl–H bond of HCl.", "abbreviations": {"acac": "acetylacetonate, C5H7O2"}, "about": "One reaction of two uncharged molecules in the gas. The first is a precursor for atomic layer or chemical vapour deposition, a fragment of one or the product of its earlier exchanges, and the other a co-reactant, etchant, by-product or radical that it may meet. Such reactions run where doses overlap, and are only analogues of those on a surface. The reaction was listed by rule, so the same pair may react faster in another way, and its molecules may never have been made. Each is taken as a monomer, though some, such as BH3 and many of Al's, dimerise. Formulas show which atoms are joined, and no multiple bonds.", "method": {"program": "PySCF 2.15.1, in Gaussian basis sets with density fitting. Elements beyond Kr have scalar-relativistic core potentials, and lighter ones no relativity.", "search": "The learned potential OrbMol-v2 searched each molecule's shapes, conformers and spins. It sought the path from random guesses with the bonds half made, and by drawing the free molecules together, and followed each saddle down on both sides. Isomers of one complex are taken to interconvert freely.", "structures": "The lowest few forms of each molecule and the lowest path's saddles were relaxed in ωB97X-D3(BJ), in def2-TZVP with def2-SVP on C and H. So were that path's intermediates, and the reactants' complex and the deepest one where the potential binds them by over 34 kJ/mol, in one whole spin. That functional also gave the harmonic vibrations (by finite differences), the dipoles, the Mayer bond orders and the Hirshfeld charges, whose free atoms are spherical, spin-restricted Hartree–Fock ones.", "energies": "Single points on those structures in def2-TZVPD, with no counterpoise correction. ωB97M-V is the main method, and each molecule has the spin that is lowest in it. Open shells are unrestricted, and so is a singlet saddle, pair's complex or molecule with a partly filled d shell, where ωB97X-D3(BJ) finds that lower. Those states were tested for stability only in that functional, from which the others start. The d⁰ molecules of Cr, Ru and Os were tested too, unless a doubt says otherwise, but are taken as open shells only where all four functionals prefer that by 8 kJ/mol or more, since exact exchange favours it. Other singlet molecules are restricted and untested. r²SCAN has no exact exchange, and usually puts barriers too low. Spin–orbit coupling is left out, but for the levels of free O, OH and halogen atoms, which are from separate first-order PBE0 runs in our DFT code.", "thermal_terms": "Ideal gases at 1 bar, of rigid rotors with unscaled harmonic vibrations, each in one conformer. The entropy of modes under about 100 cm⁻¹ is damped by Grimme's formula. All the methods share these terms.", "rates": "Transition-state theory from the free reactants over each saddle, with Eckart's tunnelling. That is in series with their meeting, as hard spheres 5 Å across, and with the products' parting, by detailed balance with such a meeting (or for a single product, with its falling apart at kT/h). They're forward rates, in the limit of high pressure, with any complex in a steady state. An error of 10 kJ/mol changes one eightfold at 300 °C. The shared entropies' error can be tenfold too, and isn't in the spread."}, "known_errors": ["Against measurements on small molecules, ωB97M-V missed three of our five marks. Its reaction enthalpies are off by 7 kJ/mol on average (8%) in 27 cases with no transition metal, which passed, and by 20 (24%) in 14 with one, which missed. Its 16 rates of abstraction are off threefold on average, which passed. Its 12 other rates are off twentyfold, and their changes between like cases by 106%, which missed. The worst are its only two of transition metals: Ti(NMe2)4 with NH3 is ten million times too slow, for no known reason, and Fe(CO)4 with H2, which changes spin, 20,000 times too fast. Its 20 activation energies are off by 7 kJ/mol (42%), which missed. In that order CCSD(T), which lacks that Ti case, is off by 6%, 16%, elevenfold, eightfold and 21%. Four more cases have no calculated rate. Nearly all the rates are of silanes and germanes, and none is of Mo, W, Ru, Rh or Ir, nor of an exchange between centres, a silylation, an addition to an oxo or a transfer of O.", "In 47 random cases with a rate, most of them small, a separate search from other random starts gave one over ten times higher in 1 (2%), by 300,000 times, and over ten times lower in 2.", "DFT refines only the potential's lowest saddle for a stage, unless that fails. "], "molecules": {"Rh(C2H4)(acac)": {"spin": "singlet", "other_spins_over_it_kJ_mol": {"triplet": {"ωB97M-V": 33.1, "PW6B95-D3(BJ)": 39.2, "PBE0-D3(BJ)": 32.6, "r²SCAN-D4": 37.9}}, "charges_e": ["Rh +0.33"], "dipole_D": 1.58, "symmetry_number": 1}, "HCl": {"spin": "singlet", "reacting_bonds": ["Cl–H 1.28 Å, order 0.99"], "charges_e": ["Cl -0.13"], "dipole_D": 1.26, "symmetry_number": 1}, "RhH(C2H4)(acac)Cl": {"spin": "singlet", "reacting_bonds": ["Rh–Cl 2.28 Å, order 0.91", "Rh–H 1.48 Å, order 0.94"], "charges_e": ["Rh +0.44"], "dipole_D": 5.9, "symmetry_number": 1}}, "the_parted_bond_in_the_product": "Cl–H 2.73 Å, order 0.00", "reaction_enthalpy_at_298_K_kJ_mol": {"ωB97M-V": -114.5, "PW6B95-D3(BJ)": -111.9, "PBE0-D3(BJ)": -119.6, "r²SCAN-D4": -146.2, "range": "34.3 kJ/mol, 28% of their mean size", "signs": "agree"}, "of_which_zero_point_kJ_mol": 11.1, "reaction_entropy_at_298_K_J_mol_K": -146.6, "ωB97M-V_reaction_free_energy_at_1_bar_kJ_mol": {"100 °C": -59.6, "200 °C": -44.7, "300 °C": -30.0, "400 °C": -15.3}, "paths": [{"whole_spin": "singlet", "tries": 88, "path": "The lowest found. A lower one may exist.", "stages": [{"no_barrier": "On the potential the free reactants can fall together into the product with no barrier. ωB97X-D3(BJ) single points at 18 places on that approach, from +4 to -125 kJ/mol over those molecules in their lowest spins, show none over 4 kJ/mol, though one between two of them wouldn't show, and that functional and basis tend to bind more than ωB97M-V does."}], "lowest_complexes_found": [{"what": "the reactants' complex", "enthalpy_over_the_free_reactants_at_298_K_kJ_mol": {"ωB97M-V": -71.1, "PW6B95-D3(BJ)": -68.5, "PBE0-D3(BJ)": -71.8, "r²SCAN-D4": -78.5, "range": "10.0 kJ/mol, 14% of their mean size", "signs": "agree"}, "entropy_at_298_K_J_mol_K": -140.7, "parting": ["Cl–H 1.29 Å, order 0.93"], "forming": ["Rh–Cl 2.39 Å, order 0.42", "Rh–H 2.71 Å, order 0.00"], "charge_on_the_first_reactants_atoms_e": -0.17}]}], "rates": {"no_saddle": "The methods enter only by the reaction's free energy, so their agreement says nothing of the rate's error.", "°C": [100, 200, 300, 400], "log10_rate_constant_cm3_per_molecule_and_s": {"hard spheres": [-9.4, -9.4, -9.3, -9.3]}, "ωB97M-V_log10_chance_per_collision": [0.0, 0.0, 0.0, 0.0], "ωB97M-V_limited_at_300_°C_by": "the reactants' meeting, so this is only a ceiling, and the need to line up can make the real rate far lower"}, "doubts": ["A single product has to lose its energy in collisions, so at a reactor's low pressure the rate can be far lower, or the product may fall apart in another way.", "Some of these results are doubtful; see the notes after them."], "notes_on_the_results": {"doubts": ["In ωB97X-D3(BJ) RhH(C2H4)(acac)Cl has a singlet form at least 20 kJ/mol lower, in which a new C–H bond has formed, so it may not last."]}, "run_times": ["search over shapes, conformers and spins, with the learned potential OrbMol-v2, 3 runs (2 to 23 atoms): 10 to 118 s each on 4 vCPUs (AMD EPYC).", "ωB97X-D3(BJ) relaxations and vibrations, and single points in four functionals, in PySCF (21 atoms): 4,312 s on 8 vCPUs (AMD EPYC).", "ωB97X-D3(BJ) relaxations and vibrations, and single points in four functionals, in PySCF (2 atoms): 8 s on 4 vCPUs (AMD EPYC).", "ωB97X-D3(BJ) relaxations and vibrations, and single points in four functionals, in PySCF (23 atoms): 2,222 s on 16 vCPUs (AMD EPYC).", "search for a reaction's path, with the learned potential OrbMol-v2 (23 atoms): 485 s on 16 vCPUs (Intel Xeon).", "ωB97X-D3(BJ) single points along a path, in PySCF (23 atoms): 747 s on 16 vCPUs (AMD EPYC).", "ωB97X-D3(BJ) relaxation of a complex, its vibrations, and single points in four functionals, in PySCF (23 atoms): 2,038 s on 16 vCPUs (AMD EPYC)."]}